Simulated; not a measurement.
{"material": "P6₃/mmc MnBi(10-10) on Fd-3m Si(110)", "family": "metals on semiconductors and insulators", "design": {"substrate": "Si", "film": "MnBi", "fit": 1}, "method": "One abrupt interface between two stoichiometric slabs in vacuum, at 0 K, with the film strained to the substrate. Indices are on the axes of each space group's standard setting. Each crystal was relaxed beforehand in r²SCAN+rVV10 in VASP. The learned potential PET-MAD ranked its faces and endings, and with D3 chose the arrangement, and but for magnetic metals and some other magnets set the film's thinning and inner displacements and each slab's far face, which DFT holds as they are. r²SCAN+rVV10 in our DFT code (PAW, 480 eV, dipole correction) relaxed up to 6 Å on each side of the interface, and the same atoms of each slab alone, for up to three pairs of endings. The values are those of the pair with the highest work of separation less the cost of its two cuts, which is the potential's less what the bare slabs gain in DFT. Band edges are those of the unstrained bulk crystals in HSE06, plus any spin–orbit shift from r²SCAN in VASP, lined up by the atoms' potentials in each slab's middle, and followed to the interface along any field there.", "check_against_measurements": {"summary": "The barriers were compared with published measurements on 249 pairs, whatever face was measured and with a pair's two barriers related by its measured gap, and were 0.45 eV off for electrons and 0.53 for holes (root mean square), with the largest misses on wide gaps. Their differences between two substrates under one metal beat predicting none, though for electrons only narrowly without the gaps of over 5 eV, but those between two metals on one substrate didn't: they were 0.44 eV off against 0.38, though 70% of those measured at 0.2 eV or more had the right sign. The works were compared with those of 62 pairs, mostly from liquid drops on ceramics or glass and then raised by 28% (the median by which the solid metals' calculated surface energies exceed their liquids' measured surface tensions), and were 0.76 J/m² too high on average, most of all on nitrides, SiC and diamond, and their differences were worse than predicting none (1.04 against 0.54 J/m²). The dipole is unchecked. Where two metals' barriers were calculated to differ by 0.65 eV or more, the measured difference was typically a third of that, so a ranking of metals is the calculation's, and may not hold in real contacts. The 25 electron barriers that were calculated at 0.6 eV or less, with 1.5 eV or more for holes, were 0.5 eV too low on average. About a fifth of the library was added after this comparison: most of its magnets, ordered alloys and semimetals, every crystal of over 24 atoms, and those with Pr, Nd or a noble gas. Eleven electron barriers with those metals, seven of them Cr's, were then 0.77 eV off, or 0.43 without Cr on BN, which was 2.2 eV too low. Three more were stopped unfinished.", "properties": {"electron barrier": {"bar": "missed, with an error in a change of substrate of 0.63 eV, against a bar of 0.40 and 1.31 for predicting no change", "least_change_taken_as_resolved": "0.65 eV"}, "hole barrier": {"bar": "missed, with an error in a change of substrate of 0.80 eV, against a bar of 0.40 and 1.71 for predicting no change", "least_change_taken_as_resolved": "0.8 eV"}}, "failed": {"a barrier's change between two metals on one substrate": "an error of 0.44 eV, against a bar of 0.40 and 0.38 for predicting no change", "work of separation": "an error in a change of 1.04 J/m², against a bar of 0.45 and 0.54 for predicting no change"}}, "known_limit": "Against measurements of liquid metals on crystals with a gap, this method's works of separation did worse than predicting no change. They are those of ideal, clean faces, and can be many times the measured ones, above all on diamond, SiC and nitrides. Our DFT code often warns that a k-mesh, which is shifted off Γ, lacks the crystal's symmetry. For 107 bulk crystals with that warning, the HSE06 gaps were within 0.1 eV of VASP's. Its effect on the slabs is untested.", "warnings": ["r²SCAN often makes a magnetic metal's moments too large, as it may MnBi's.", "Nothing tests how far the two crystals would react in time, or whether this interface could be grown. Other faces, endings or oxygen contents can give very different values."], "caution": "Some of these results are doubtful; see the notes after them.", "substrate": {"formula": "Si", "space_group": "Fd-3m", "lattice_lengths_A": [5.431, 5.431, 5.431], "face": "(110)", "cells_in_the_ending": 1, "outer_planes_before_relaxing": "Si₂, Si₂ at 1.9 Å", "hse06_gap_eV": 1.12, "r2scan_rvv10_gap_without_spin_orbit_coupling_eV": 0.72, "spin_orbit_coupling_included": false, "bare_ionisation_energy_eV": 5.53, "bare_electron_affinity_eV": 4.41}, "film": {"formula": "MnBi", "space_group": "P6_3/mmc", "lattice_lengths_A": [4.28, 4.28, 5.998], "face": "(10-10)", "cells_in_the_ending": 1, "outer_planes_before_relaxing": "Bi, Mn₂ at 1.2 Å, Bi at 2.5 Å", "on_the_relaxed_bare_face": "each element's outermost atom lies at a depth of 0.0 Å for Bi and 1.2 Å for Mn", "note": "The lattice lengths are the unstrained crystal's, and the bare levels the strained film's.", "bare_work_function_eV": 4.37}, "fit": "3 cells of MnBi(10-10) on 4 of Si(110), with [1-21-3] along [1-10], in 83.4 Å² and 152 atoms; the film is strained by +4.6% and +3.6% in the plane and −4.5% along its normal", "values": {"electron_barrier_eV": 0.51, "hole_barrier_eV": 0.61, "work_of_separation_J_per_m2": 1.39, "shortest_distance_across_A": 2.52, "interface_dipole_eV": -0.55}, "standard_errors": {}, "definitions": {"electron_barrier_eV": "The substrate's conduction edge less the Fermi level.", "hole_barrier_eV": "The Fermi level less the substrate's valence edge.", "work_of_separation_J_per_m2": "The energy to part the interface into two relaxed slabs, with the film still strained.", "shortest_distance_across_A": "The shortest distance between an atom of the substrate and one of the film.", "interface_dipole_eV": "How far joining raises the film's levels against the substrate's, from where a common vacuum level puts them."}, "search": ["the learned potential PET-MAD, with D3's dispersion, relaxed 32 placings, and has a work of separation of 1.67 J/m² for this one", "Si ends, before relaxing and in one cell of its face, in Si₂, Si₂ at 1.9 Å", "MnBi ends, before relaxing and in one cell of its face, in Bi, Mn₂ at 1.2 Å, Bi at 2.5 Å", "the far face of Si, away from the interface, is capped with hydrogen, which the count of atoms includes", "the potential has no spin, and was given Ti in place of Mn", "in the search, magnetic MnBi kept its bulk's structure throughout"], "other_endings": [], "bonding": "shortest distance across 2.52 Å (Mn–Si, the film's atom first); contacts within 1.17 times their covalent radii and 0.7 Å of both atoms' shortest: Mn–Si 4.8 per nm² at 2.52–2.57 Å, Bi–Si 4.8 per nm² at 2.70–2.78 Å", "magnetism": ["bulk MnBi is ferromagnetic, with 4.0 µB on Mn and 3.9 µB for each formula unit, which came lowest from 6 collinear starts in VASP's r²SCAN before it was relaxed, by 113 meV for each magnetic atom; longer and non-collinear orders weren't tried, and the real crystal's may differ", "in our DFT code's spheres, which differ from VASP's, its magnetic atoms nearest the interface have 3.8 to 4.2 µB on Mn, against 4.2 µB on Mn at the bare face; inside the slab they have 4.1 µB on Mn", "with spins started as in the bulk, the joined cell has 96.4 µB, and its parts 95.9"], "moments_of_the_structures_atoms_bohr_magnetons": [0.0, 0.0, 0.0, 0.0, 0.0, 0.0, 0.0, 0.0, 0.0, 0.0, 0.0, 0.0, 0.0, 0.0, 0.0, 0.0, 0.0, 0.0, 0.0, 0.0, 0.01, 0.01, -0.05, -0.03, 0.0, 0.0, -0.0, -0.0, 0.0, 0.0, -0.0, 0.0, 0.0, 0.0, -0.0, 0.0, 0.0, 0.0, 0.0, 0.0, 0.0, 0.0, -0.0, -0.0, 0.0, 0.0, 0.01, 0.02, -0.03, -0.04, 0.0, 0.0, -0.0, -0.0, -0.0, 0.0, -0.0, -0.0, -0.0, 0.0, -0.0, -0.0, 0.0, 0.0, -0.0, -0.0, 0.0, 0.0, 0.0, 0.0, 0.0, 0.0, -0.0, -0.0, 0.02, 0.02, 0.0, 0.0, 0.0, 0.0, 0.0, 0.0, 0.0, 0.0, 0.0, -0.0, 0.0, 0.0, 0.0, 0.0, 0.0, 0.0, 0.0, 0.0, 0.0, 0.0, 0.0, 0.0, 0.0, 0.0, 0.02, 0.02, -0.0, -0.0, -0.3, 4.26, 4.26, -0.16, -0.17, 4.14, 4.14, -0.17, -0.16, 4.16, 4.19, -0.19, -0.14, 4.18, 3.95, -0.08, -0.3, 4.26, 4.26, -0.16, -0.17, 4.14, 4.14, -0.17, -0.16, 4.19, 4.17, -0.19, -0.14, 3.87, 3.85, -0.03, -0.3, 4.26, 4.26, -0.16, -0.16, 4.13, 4.14, -0.17, -0.16, 4.19, 4.19, -0.16, -0.13, 3.95, 4.18, -0.08], "structure": {"cell_A": [[7.681, 0.0, 0.0], [0.0, 10.862, 0.0], [0.0, 0.0, 50.4]], "symbols": "Si Si Si Si Si Si Si Si Si Si Si Si Si Si Si Si Si Si Si Si Si Si Si Si H H Si Si Si Si Si Si Si Si Si Si Si Si Si Si Si Si Si Si Si Si Si Si Si Si H H Si Si Si Si Si Si Si Si Si Si Si Si Si Si Si Si Si Si Si Si Si Si Si Si H H Si Si Si Si Si Si Si Si Si Si Si Si Si Si Si Si Si Si Si Si Si Si Si Si H H Bi Mn Mn Bi Bi Mn Mn Bi Bi Mn Mn Bi Bi Mn Mn Bi Bi Mn Mn Bi Bi Mn Mn Bi Bi Mn Mn Bi Bi Mn Mn Bi Bi Mn Mn Bi Bi Mn Mn Bi Bi Mn Mn Bi Bi Mn Mn Bi", "substrate_atoms": 104, "positions_from_the_learned_potential_A": [[0.01, 1.35, 8.06], [1.93, 0.02, 8.06], [1.93, 4.08, 9.95], [0.01, 2.72, 9.96], [0.0, 1.36, 11.87], [1.92, 0.0, 11.87], [1.92, 4.07, 13.78], [0.0, 2.72, 13.78], [0.0, 1.36, 15.7], [1.92, 0.0, 15.7], [1.92, 4.07, 17.62], [0.0, 2.72, 17.62], [0.0, 1.36, 19.54], [1.92, 0.0, 19.54], [1.92, 4.07, 21.46], [0.0, 2.72, 21.46], [0.0, 1.36, 23.38], [1.92, 0.0, 23.38], [1.9, 4.07, 25.33], [0.03, 2.68, 25.35], [0.02, 1.44, 27.39], [1.9, 10.76, 27.39], [0.89, 4.8, 29.6], [7.19, 2.74, 29.43], [0.01, 2.22, 6.84], [1.93, 10.01, 6.84], [0.01, 6.79, 8.06], [1.93, 5.45, 8.06], [1.93, 9.51, 9.95], [0.01, 8.15, 9.96], [0.0, 6.79, 11.87], [1.92, 5.44, 11.87], [1.92, 9.5, 13.78], [0.0, 8.15, 13.78], [0.0, 6.79, 15.7], [1.92, 5.43, 15.7], [1.92, 9.5, 17.62], [0.0, 8.15, 17.62], [0.0, 6.79, 19.54], [1.92, 5.43, 19.54], [1.92, 9.5, 21.46], [0.0, 8.15, 21.46], [0.0, 6.79, 23.38], [1.92, 5.43, 23.38], [1.88, 9.54, 25.35], [0.01, 8.15, 25.32], [7.45, 7.22, 27.49], [2.14, 4.99, 27.51], [2.41, 9.46, 29.42], [1.02, 7.39, 29.58], [0.01, 7.65, 6.84], [1.93, 4.58, 6.84], [3.85, 1.35, 8.06], [5.77, 0.02, 8.06], [5.77, 4.08, 9.95], [3.85, 2.72, 9.96], [3.84, 1.36, 11.87], [5.76, 0.0, 11.87], [5.76, 4.07, 13.78], [3.84, 2.72, 13.78], [3.84, 1.36, 15.7], [5.76, 0.0, 15.7], [5.76, 4.07, 17.62], [3.84, 2.72, 17.62], [3.84, 1.36, 19.54], [5.76, 0.0, 19.54], [5.76, 4.07, 21.46], [3.84, 2.72, 21.46], [3.84, 1.36, 23.38], [5.76, 0.0, 23.38], [5.82, 4.07, 25.3], [3.85, 2.74, 25.25], [3.77, 1.25, 27.06], [5.82, 0.1, 27.07], [5.4, 4.07, 28.91], [3.4, 3.13, 28.32], [3.85, 2.22, 6.84], [5.77, 10.01, 6.84], [3.85, 6.79, 8.06], [5.77, 5.45, 8.06], [5.77, 9.51, 9.95], [3.85, 8.15, 9.96], [3.84, 6.79, 11.87], [5.76, 5.44, 11.87], [5.76, 9.5, 13.78], [3.84, 8.15, 13.78], [3.84, 6.79, 15.7], [5.76, 5.43, 15.7], [5.76, 9.5, 17.62], [3.84, 8.15, 17.62], [3.84, 6.79, 19.54], [5.76, 5.43, 19.54], [5.76, 9.5, 21.46], [3.84, 8.15, 21.46], [3.84, 6.79, 23.38], [5.76, 5.43, 23.38], [5.75, 9.48, 25.25], [3.77, 8.14, 25.3], [3.79, 6.68, 27.15], [5.81, 5.52, 27.14], [6.19, 9.07, 28.32], [4.2, 8.13, 28.92], [3.85, 7.65, 6.84], [5.77, 4.58, 6.84], [6.09, 2.47, 43.56], [6.09, 5.18, 42.38], [0.97, 3.37, 42.38], [3.53, 4.28, 41.2], [7.37, 4.28, 40.02], [7.37, 6.99, 38.84], [2.25, 5.18, 38.84], [2.25, 2.47, 37.66], [6.09, 2.47, 36.48], [6.09, 5.18, 35.3], [0.97, 3.37, 35.3], [3.53, 4.28, 34.12], [7.37, 4.28, 32.94], [4.81, 3.37, 31.76], [7.37, 1.56, 31.76], [2.25, 2.47, 30.58], [0.97, 6.09, 43.56], [0.97, 8.8, 42.38], [3.53, 6.99, 42.38], [6.09, 7.9, 41.2], [2.25, 7.9, 40.02], [2.25, 10.61, 38.84], [4.81, 8.8, 38.84], [4.81, 6.09, 37.66], [0.97, 6.09, 36.48], [0.97, 8.8, 35.3], [3.53, 6.99, 35.3], [6.09, 7.9, 34.12], [2.25, 7.9, 32.94], [7.37, 6.99, 31.76], [2.25, 5.18, 31.76], [4.81, 6.09, 30.58], [3.53, 9.71, 43.56], [3.53, 1.56, 42.38], [6.09, 10.61, 42.38], [0.97, 0.66, 41.2], [4.81, 0.66, 40.02], [4.81, 3.37, 38.84], [7.37, 1.56, 38.84], [7.37, 9.71, 37.66], [3.53, 9.71, 36.48], [3.53, 1.56, 35.3], [6.09, 10.61, 35.3], [0.97, 0.66, 34.12], [4.81, 0.66, 32.94], [2.25, 10.61, 31.76], [4.81, 8.8, 31.76], [7.37, 9.71, 30.58]], "relaxed_positions_A": [[0.01, 1.35, 8.06], [1.93, 0.02, 8.06], [1.93, 4.08, 9.95], [0.01, 2.72, 9.96], [0.0, 1.36, 11.87], [1.92, 0.0, 11.87], [1.92, 4.07, 13.78], [0.0, 2.72, 13.78], [0.0, 1.36, 15.7], [1.92, 0.0, 15.7], [1.92, 4.07, 17.62], [0.0, 2.72, 17.62], [0.0, 1.36, 19.54], [1.92, 0.0, 19.54], [1.92, 4.07, 21.46], [0.0, 2.72, 21.46], [0.0, 1.36, 23.38], [1.92, 0.0, 23.38], [1.9, 4.03, 25.3], [0.02, 2.66, 25.35], [0.03, 1.45, 27.4], [1.89, 10.77, 27.39], [1.12, 4.85, 29.52], [7.37, 2.83, 29.41], [0.01, 2.22, 6.84], [1.93, 10.01, 6.84], [0.01, 6.79, 8.06], [1.93, 5.45, 8.06], [1.93, 9.51, 9.95], [0.01, 8.15, 9.96], [0.0, 6.79, 11.87], [1.92, 5.44, 11.87], [1.92, 9.5, 13.78], [0.0, 8.15, 13.78], [0.0, 6.79, 15.7], [1.92, 5.43, 15.7], [1.92, 9.5, 17.62], [0.0, 8.15, 17.62], [0.0, 6.79, 19.54], [1.92, 5.43, 19.54], [1.92, 9.5, 21.46], [0.0, 8.15, 21.46], [0.0, 6.79, 23.38], [1.92, 5.43, 23.38], [1.9, 9.55, 25.35], [0.01, 8.19, 25.28], [7.32, 7.31, 27.43], [2.26, 4.9, 27.46], [2.24, 9.39, 29.39], [0.8, 7.39, 29.47], [0.01, 7.65, 6.84], [1.93, 4.58, 6.84], [3.85, 1.35, 8.06], [5.77, 0.02, 8.06], [5.77, 4.08, 9.95], [3.85, 2.72, 9.96], [3.84, 1.36, 11.87], [5.76, 0.0, 11.87], [5.76, 4.07, 13.78], [3.84, 2.72, 13.78], [3.84, 1.36, 15.7], [5.76, 0.0, 15.7], [5.76, 4.07, 17.62], [3.84, 2.72, 17.62], [3.84, 1.36, 19.54], [5.76, 0.0, 19.54], [5.76, 4.07, 21.46], [3.84, 2.72, 21.46], [3.84, 1.36, 23.38], [5.76, 0.0, 23.38], [5.81, 4.07, 25.3], [3.85, 2.7, 25.27], [3.79, 1.27, 27.15], [5.81, 0.08, 27.15], [5.5, 4.15, 28.97], [3.49, 3.13, 28.49], [3.85, 2.22, 6.84], [5.77, 10.01, 6.84], [3.85, 6.79, 8.06], [5.77, 5.45, 8.06], [5.77, 9.51, 9.95], [3.85, 8.15, 9.96], [3.84, 6.79, 11.87], [5.76, 5.44, 11.87], [5.76, 9.5, 13.78], [3.84, 8.15, 13.78], [3.84, 6.79, 15.7], [5.76, 5.43, 15.7], [5.76, 9.5, 17.62], [3.84, 8.15, 17.62], [3.84, 6.79, 19.54], [5.76, 5.43, 19.54], [5.76, 9.5, 21.46], [3.84, 8.15, 21.46], [3.84, 6.79, 23.38], [5.76, 5.43, 23.38], [5.75, 9.52, 25.27], [3.79, 8.15, 25.31], [3.78, 6.67, 27.15], [5.81, 5.54, 27.14], [6.11, 9.08, 28.48], [4.1, 8.05, 28.98], [3.85, 7.65, 6.84], [5.77, 4.58, 6.84], [6.09, 2.46, 43.62], [6.09, 5.18, 42.44], [0.97, 3.37, 42.44], [3.53, 4.27, 41.26], [7.37, 4.27, 40.08], [7.37, 6.99, 38.9], [2.25, 5.18, 38.9], [2.25, 2.46, 37.72], [6.09, 2.46, 36.54], [6.1, 5.18, 35.34], [0.97, 3.38, 35.33], [3.57, 4.27, 34.21], [7.41, 4.33, 32.94], [5.01, 3.33, 31.77], [7.44, 1.66, 31.7], [2.47, 2.43, 30.89], [0.97, 6.08, 43.62], [0.97, 8.8, 42.44], [3.53, 6.99, 42.44], [6.09, 7.89, 41.26], [2.25, 7.89, 40.08], [2.25, 10.61, 38.9], [4.81, 8.8, 38.9], [4.81, 6.08, 37.72], [0.97, 6.08, 36.54], [0.96, 8.79, 35.33], [3.52, 6.99, 35.33], [6.07, 7.89, 34.2], [2.2, 7.84, 32.93], [7.4, 6.99, 31.71], [2.24, 5.15, 31.76], [4.8, 6.09, 30.82], [3.53, 9.7, 43.62], [3.53, 1.56, 42.44], [6.09, 10.61, 42.44], [0.97, 0.65, 41.26], [4.81, 0.65, 40.08], [4.81, 3.37, 38.9], [7.37, 1.56, 38.9], [7.37, 9.7, 37.72], [3.53, 9.7, 36.54], [3.54, 1.55, 35.32], [6.08, 10.61, 35.32], [0.97, 0.65, 34.16], [4.81, 0.66, 32.83], [2.18, 10.51, 31.7], [4.62, 8.84, 31.81], [7.14, 9.74, 30.9]], "largest_force_eV_per_A": 0.072}, "notes_on_the_results": {"warnings": ["Alone, the slab of Si has states deep in its gap, as a face that isn't fully reconstructed does. Its bare levels, the dipole and the work may therefore be far from a real surface's, and so may the line-up where the crystals hardly bond."]}, "run_times": ["structure search with the learned potential PET-MAD and D3 (152 atoms): 228 s on 16 vCPUs (Intel Xeon).", "r²SCAN+rVV10 potentials and edges of a bulk crystal in our DFT code (2 atoms): 5 s on 16 vCPUs (Intel Xeon).", "HSE06 band edges of a bulk crystal in our DFT code (2 atoms): 6 s on 16 vCPUs (Intel Xeon).", "r²SCAN+rVV10 relaxation of a slab in our DFT code, 3 runs (48 to 152 atoms): 60 to 1,173 s each on 16 vCPUs (AMD EPYC, Intel Xeon).", "r²SCAN+rVV10 single point of a slab in our DFT code (152 atoms): 344 s on 60 vCPUs (Intel Xeon).", "r²SCAN+rVV10 single point of a slab in our DFT code, 2 runs (48 to 104 atoms): 87 to 128 s each on 16 vCPUs (Intel Xeon)."]}